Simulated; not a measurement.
{"material": "Pnma GdScO₃(110) on I4₁/amd SrCu₂O₂(100)", "family": "junctions of semiconductors and insulators", "design": {"substrate": "SrCu2O2", "film": "GdScO3", "fit": 1}, "method": "One abrupt interface between two stoichiometric slabs in vacuum, at 0 K, with the film strained to the substrate. Indices are on the axes of each space group's standard setting. Each crystal was relaxed beforehand in r²SCAN+rVV10 in VASP. The learned potential PET-MAD ranked its faces and endings, and with D3 chose the arrangement, and but for magnetic metals and some other magnets set the film's thinning and inner displacements and each slab's far face, which DFT holds as they are. r²SCAN+rVV10 in our DFT code (PAW, 480 eV, dipole correction) relaxed up to 6 Å on each side of the interface, and the same atoms of each slab alone, for up to three pairs of endings. The values are those of the pair with the highest work of separation less the cost of its two cuts, which is the potential's less what the bare slabs gain in DFT. Band edges are those of the unstrained bulk crystals in HSE06, plus any spin–orbit shift from r²SCAN in VASP, lined up by the atoms' potentials in each slab's middle, and followed to the interface along any field there.", "check_against_measurements": {"summary": "The valence offsets were compared with published measurements on 103 pairs, whatever face was measured, and the conduction offsets on 40, many of them derived from measured gaps. They were 0.91 and 0.93 eV off (root mean square). Half of the valence offsets were within 0.38 eV, but 19 missed by over 1 eV, and the worst by 3.9 eV. Sorted afterwards, those with a face that is said to be made neutral by a partly filled plane, or with a warning of a field, did no better than predicting no change, and those with a gap of over 6 eV were about 1.2 eV off. The work and the dipole are unchecked. About a fifth of the library was added after this comparison: most of its magnets, ordered alloys and semimetals, every crystal of over 24 atoms, and those with Pr, Nd or a noble gas.", "properties": {"valence offset": {"bar": "missed, with a mean error in a change of 0.92 eV, against a bar of 0.35 and 1.76 for predicting no change", "least_change_taken_as_resolved": "0.95 eV"}, "conduction offset": {"bar": "missed, with a mean error in a change of 0.70 eV, against a bar of 0.35 and 1.42 for predicting no change", "least_change_taken_as_resolved": "0.95 eV"}}}, "known_limit": "Where our DFT code holds a lanthanide's 4f shell in the core, it uses pslibrary's PAW files with an added f projector. That projector was set by agreement with VASP, so a repeat in VASP isn't wholly independent. Our DFT code often warns that a k-mesh, which is shifted off Γ, lacks the crystal's symmetry. For 107 bulk crystals with that warning, the HSE06 gaps were within 0.1 eV of VASP's. Its effect on the slabs is untested.", "warnings": ["The 4f electrons of Gd are held in the core, as for a trivalent atom, by pslibrary's PAW files with an added f projector that was set by agreement with VASP.", "Nothing tests how far the two crystals would react in time, or whether this interface could be grown. Other faces, endings or oxygen contents can give very different values."], "caution": "Some of these results are doubtful; see the notes after them.", "substrate": {"formula": "SrCu2O2", "space_group": "I4_1/amd", "lattice_lengths_A": [5.418, 5.418, 9.833], "face": "(100)", "cells_in_the_ending": 1, "outer_planes_before_relaxing": "Cu, Sr₂Cu₂O₄ at 1.4 Å, Cu₂ at 2.7 Å (the cut goes through a plane of Cu₂, and leaves it partly filled, with Cu)", "on_the_relaxed_bare_face": "each element's outermost atom lies at a depth of 0.0 Å for Cu, 0.4 Å for O and 0.5 Å for Sr", "hse06_gap_eV": 3.09, "r2scan_rvv10_gap_without_spin_orbit_coupling_eV": 2.03, "spin_orbit_coupling_included": true, "bare_ionisation_energy_eV": 4.73, "bare_electron_affinity_eV": 1.64}, "film": {"formula": "GdScO3", "space_group": "Pnma", "lattice_lengths_A": [5.74, 7.91, 5.451], "face": "(110)", "cells_in_the_ending": 1, "outer_planes_before_relaxing": "Gd, O₂ at 0.4 Å, O at 0.9 Å, Sc₂ at 1.5 Å (the cut goes through a plane of GdO₄, and leaves it partly filled, with O₂)", "on_the_relaxed_bare_face": "each element's outermost atom lies at a depth of 0.0 Å for Gd, 0.1 Å for O and 1.2 Å for Sc", "note": "The lattice lengths are the unstrained crystal's, and the bare levels the strained film's.", "hse06_gap_eV": 6.28, "r2scan_rvv10_gap_without_spin_orbit_coupling_eV": 5.03, "spin_orbit_coupling_included": true, "bare_ionisation_energy_eV": 5.71, "bare_electron_affinity_eV": -0.57}, "fit": "1 cell of GdScO₃(110) on 1 of SrCu₂O₂(100), with [001] along [010], in 53.3 Å² and 150 atoms; the film is strained by +0.6% and −0.6% in the plane and +0.3% along its normal", "values": {"valence_offset_eV": -1.64, "conduction_offset_eV": 1.55, "work_of_separation_J_per_m2": 1.57, "shortest_distance_across_A": 1.89, "interface_dipole_eV": -0.65, "alignment": "straddling (type I), with the lower conduction edge in SrCu₂O₂ and the higher valence edge in SrCu₂O₂"}, "standard_errors": {"work_of_separation_J_per_m2": 0.05, "valence_offset_eV": 0.07, "conduction_offset_eV": 0.07, "interface_dipole_eV": 0.78, "shortest_distance_across_A": 0.01}, "definitions": {"valence_offset_eV": "The film's valence edge less the substrate's.", "conduction_offset_eV": "The film's conduction edge less the substrate's.", "work_of_separation_J_per_m2": "The energy to part the interface into two relaxed slabs, with the film still strained.", "shortest_distance_across_A": "The shortest distance between an atom of the substrate and one of the film.", "interface_dipole_eV": "How far joining raises the film's levels against the substrate's, from where a common vacuum level puts them.", "standard_errors": "Rough allowances for tied endings, a field in a slab, charge in r²SCAN's bands or a semimetal's gap on the k-mesh. They aren't statistical, and leave out the method's own error."}, "search": ["the learned potential PET-MAD, with D3's dispersion, relaxed 32 placings of 2 pairs of endings, and has a work of separation of 1.66 J/m² for this one", "SrCu₂O₂ ends, before relaxing and in one cell of its face, in Cu, Sr₂Cu₂O₄ at 1.4 Å, Cu₂ at 2.7 Å (the cut goes through a plane of Cu₂, and leaves it partly filled, with Cu)", "GdScO₃ ends, before relaxing and in one cell of its face, in Gd, O₂ at 0.4 Å, O at 0.9 Å, Sc₂ at 1.5 Å (the cut goes through a plane of GdO₄, and leaves it partly filled, with O₂)", "the potential has no spin, and was given Y in place of Gd"], "other_endings": ["in the same DFT with GdScO₃ ending in O₂, GdO at 0.7 Å, Sc₂ at 1.4 Å, GdO at 2.1 Å (the cut goes through a plane of GdO₃, and leaves it partly filled, with O₂), which ranks 0.00 J/m² behind: valence offset −1.78 eV, conduction offset +1.41 eV, dipole +0.91 eV and work of separation 1.66 J/m², with a bare ionisation energy of 7.42 eV for GdScO₃ and O–Cu nearest across (its joined cell's furthest atom, of O, moved 1.11 Å)", "another pair of endings ties with the first, in this ranking or in the potential's alone, so its values could have come first"], "bonding": "shortest distance across 1.89 Å (O–Cu, the film's atom first); contacts within 1.17 times their covalent radii and 0.7 Å of both atoms' shortest: O–Cu 3.8 per nm² at 1.89–2.25 Å, Sc–O 1.9 per nm² at 2.11 Å, Gd–O 1.9 per nm² at 2.20 Å, O–Sr 3.8 per nm² at 2.41–2.46 Å", "structure": {"cell_A": [[5.418, 0.0, 0.0], [0.0, 9.833, 0.0], [0.0, 0.0, 50.4]], "symbols": "Cu Sr Sr Cu Cu O O O O Cu Cu Sr Sr Cu Cu O O O O Cu Cu Sr Sr Cu Cu O O O O Cu Cu Sr Sr Cu Cu O O O O Cu Cu Sr Sr Cu Cu O O O O Cu Cu Sr Sr Cu Cu O O O O Cu Cu Sr Sr Cu Cu O O O O Cu Gd O O O Sc Sc O Gd O O O O Gd O Sc Sc O Gd O O O O Gd O Sc Sc O Gd O O O O Gd O Sc Sc O Gd O O O O Gd O Sc Sc O Gd O O O O Gd O Sc Sc O Gd O O O O Gd O Sc Sc O Gd O O O O Gd O Sc Sc O O O Gd", "substrate_atoms": 70, "positions_from_the_learned_potential_A": [[5.42, 0.55, 6.67], [2.71, 2.34, 7.25], [0.0, 4.89, 7.23], [1.36, 8.48, 7.2], [4.05, 8.47, 7.2], [5.42, 2.39, 7.13], [2.7, 4.7, 7.27], [2.71, 9.7, 7.38], [5.42, 7.28, 7.37], [2.71, 5.97, 8.54], [0.0, 1.54, 8.84], [5.42, 7.35, 9.92], [2.71, 9.76, 9.95], [4.06, 3.64, 9.92], [1.36, 3.64, 9.92], [2.71, 7.28, 9.87], [5.42, 0.03, 9.97], [0.0, 4.89, 9.96], [2.71, 2.39, 9.93], [0.0, 1.19, 11.36], [2.71, 6.1, 11.27], [2.71, 2.46, 12.66], [5.42, 4.92, 12.66], [1.35, 8.6, 12.66], [4.06, 8.6, 12.66], [0.0, 2.47, 12.66], [2.71, 4.9, 12.66], [2.71, 0.01, 12.66], [5.42, 7.36, 12.66], [2.71, 6.15, 14.02], [0.0, 1.23, 14.02], [0.0, 7.37, 15.37], [2.71, 0.0, 15.37], [4.06, 3.69, 15.37], [1.35, 3.69, 15.37], [2.71, 7.39, 15.37], [5.42, 9.82, 15.37], [0.0, 4.93, 15.37], [2.71, 2.44, 15.37], [0.0, 1.23, 16.73], [2.71, 6.15, 16.73], [2.71, 2.46, 18.08], [0.0, 4.92, 18.08], [1.35, 8.6, 18.08], [4.06, 8.6, 18.08], [0.0, 2.47, 18.08], [2.71, 4.9, 18.08], [2.71, 0.01, 18.08], [5.42, 7.36, 18.08], [2.71, 6.12, 19.45], [5.42, 1.32, 19.51], [0.0, 7.42, 20.72], [2.7, 9.8, 20.76], [4.07, 3.62, 20.8], [1.36, 3.63, 20.8], [2.71, 7.34, 20.81], [0.01, 0.06, 20.84], [0.01, 4.88, 20.71], [2.71, 2.4, 20.84], [5.36, 1.11, 22.36], [2.77, 6.09, 22.15], [2.58, 2.3, 23.75], [0.03, 5.1, 23.31], [1.37, 8.69, 23.79], [4.14, 8.67, 23.79], [5.32, 2.36, 23.7], [2.89, 4.86, 23.51], [2.72, 9.71, 24.54], [0.09, 7.62, 23.08], [5.12, 1.59, 25.36], [0.08, 4.33, 43.73], [1.01, 2.36, 43.62], [3.43, 4.11, 43.54], [4.84, 6.45, 43.22], [3.03, 5.91, 42.55], [0.22, 0.94, 42.52], [1.25, 4.74, 41.97], [2.63, 2.85, 41.86], [2.21, 7.59, 41.77], [4.72, 9.28, 41.47], [1.81, 0.77, 41.4], [4.8, 2.34, 41.33], [0.15, 7.21, 41.26], [3.89, 5.21, 40.89], [0.15, 4.14, 40.26], [2.92, 9.05, 40.49], [1.77, 3.02, 39.76], [0.27, 0.97, 39.46], [0.84, 5.93, 39.44], [3.91, 7.6, 39.27], [1.25, 8.82, 39.15], [3.57, 0.66, 38.96], [2.97, 5.61, 38.88], [4.51, 3.57, 38.62], [2.86, 2.47, 38.07], [0.15, 7.38, 38.07], [1.21, 1.35, 37.46], [2.75, 9.21, 37.2], [2.17, 4.28, 37.16], [4.54, 5.89, 36.96], [1.83, 7.18, 36.86], [4.88, 8.8, 36.66], [0.04, 3.87, 36.61], [3.92, 1.9, 36.36], [0.15, 0.77, 35.74], [2.86, 5.69, 35.74], [1.8, 9.48, 35.13], [0.27, 7.51, 34.87], [0.84, 2.58, 34.83], [3.89, 4.19, 34.63], [1.18, 5.49, 34.53], [3.55, 7.1, 34.33], [2.98, 2.17, 34.29], [4.51, 0.2, 34.03], [2.86, 8.91, 33.41], [0.15, 3.99, 33.41], [1.21, 7.79, 32.8], [2.75, 5.81, 32.55], [2.17, 0.89, 32.5], [4.54, 2.5, 32.3], [1.83, 3.79, 32.2], [4.88, 5.4, 32.0], [0.04, 0.47, 31.96], [3.92, 8.34, 31.7], [0.15, 7.21, 31.09], [2.86, 2.3, 31.09], [1.78, 6.08, 30.53], [0.28, 4.08, 30.32], [0.87, 9.0, 30.18], [3.98, 0.87, 29.99], [1.21, 2.07, 29.86], [3.59, 3.72, 29.73], [3.01, 8.71, 29.62], [4.46, 6.69, 29.4], [2.87, 5.53, 28.91], [0.24, 0.55, 28.69], [1.23, 4.4, 28.3], [2.85, 2.44, 27.95], [2.12, 7.24, 27.66], [4.52, 8.94, 27.76], [2.05, 0.35, 27.77], [4.9, 1.92, 27.2], [5.34, 6.89, 27.33], [3.99, 4.86, 27.28], [0.28, 3.8, 26.69], [2.97, 8.87, 26.46], [2.12, 3.16, 25.99], [0.59, 5.48, 25.62], [3.92, 7.32, 25.63], [2.74, 5.5, 25.59]], "relaxed_positions_A": [[5.42, 0.55, 6.67], [2.71, 2.34, 7.25], [0.0, 4.89, 7.23], [1.36, 8.48, 7.2], [4.05, 8.47, 7.2], [5.42, 2.39, 7.13], [2.7, 4.7, 7.27], [2.71, 9.7, 7.38], [5.42, 7.28, 7.37], [2.71, 5.97, 8.54], [0.0, 1.54, 8.84], [5.42, 7.35, 9.92], [2.71, 9.76, 9.95], [4.06, 3.64, 9.92], [1.36, 3.64, 9.92], [2.71, 7.28, 9.87], [5.42, 0.03, 9.97], [0.0, 4.89, 9.96], [2.71, 2.39, 9.93], [0.0, 1.19, 11.36], [2.71, 6.1, 11.27], [2.71, 2.46, 12.66], [5.42, 4.92, 12.66], [1.35, 8.6, 12.66], [4.06, 8.6, 12.66], [0.0, 2.47, 12.66], [2.71, 4.9, 12.66], [2.71, 0.01, 12.66], [5.42, 7.36, 12.66], [2.71, 6.15, 14.02], [0.0, 1.23, 14.02], [0.0, 7.37, 15.37], [2.71, 0.0, 15.37], [4.06, 3.69, 15.37], [1.35, 3.69, 15.37], [2.71, 7.39, 15.37], [5.42, 9.82, 15.37], [0.0, 4.93, 15.37], [2.71, 2.44, 15.37], [0.0, 1.23, 16.73], [2.71, 6.15, 16.73], [2.71, 2.46, 18.08], [0.0, 4.92, 18.08], [1.35, 8.6, 18.08], [4.06, 8.6, 18.08], [0.0, 2.47, 18.08], [2.71, 4.9, 18.08], [2.71, 0.01, 18.08], [5.42, 7.36, 18.08], [2.71, 6.12, 19.45], [5.42, 1.31, 19.5], [0.0, 7.42, 20.72], [2.71, 9.79, 20.76], [4.07, 3.61, 20.81], [1.35, 3.61, 20.8], [2.71, 7.34, 20.82], [0.02, 0.06, 20.84], [0.0, 4.87, 20.7], [2.7, 2.38, 20.88], [5.36, 1.12, 22.34], [2.77, 6.08, 22.15], [2.57, 2.29, 23.75], [0.04, 5.05, 23.28], [1.39, 8.66, 23.8], [4.15, 8.63, 23.8], [5.31, 2.35, 23.7], [2.9, 4.83, 23.5], [2.72, 9.7, 24.54], [0.11, 7.58, 23.09], [5.11, 1.63, 25.38], [0.07, 4.36, 43.8], [1.0, 2.39, 43.69], [3.41, 4.14, 43.61], [4.83, 6.49, 43.29], [3.01, 5.94, 42.62], [0.21, 0.98, 42.59], [1.23, 4.77, 42.04], [2.62, 2.88, 41.93], [2.19, 7.62, 41.84], [4.7, 9.32, 41.54], [1.79, 0.81, 41.47], [4.78, 2.38, 41.4], [0.13, 7.24, 41.33], [3.87, 5.24, 40.96], [0.13, 4.17, 40.33], [2.9, 9.09, 40.56], [1.76, 3.06, 39.83], [0.25, 1.01, 39.53], [0.83, 5.97, 39.51], [3.89, 7.64, 39.34], [1.24, 8.86, 39.22], [3.55, 0.7, 39.03], [2.95, 5.64, 38.95], [4.5, 3.61, 38.69], [2.84, 2.5, 38.14], [0.14, 7.42, 38.14], [1.2, 1.38, 37.53], [2.73, 9.24, 37.27], [2.16, 4.31, 37.23], [4.52, 5.92, 37.03], [1.81, 7.22, 36.93], [4.86, 8.83, 36.73], [0.02, 3.9, 36.69], [3.91, 1.93, 36.43], [0.13, 0.81, 35.81], [2.84, 5.72, 35.81], [1.78, 9.52, 35.2], [0.25, 7.55, 34.94], [0.82, 2.62, 34.9], [3.87, 4.23, 34.7], [1.17, 5.52, 34.6], [3.53, 7.14, 34.4], [2.96, 2.21, 34.36], [4.49, 0.23, 34.1], [2.84, 8.94, 33.48], [0.14, 4.03, 33.49], [1.2, 7.82, 32.87], [2.73, 5.85, 32.62], [2.16, 0.92, 32.57], [4.52, 2.53, 32.37], [1.81, 3.83, 32.27], [4.86, 5.44, 32.08], [0.02, 0.51, 32.03], [3.91, 8.37, 31.77], [0.13, 7.25, 31.16], [2.84, 2.33, 31.16], [1.76, 6.14, 30.56], [0.26, 4.12, 30.35], [0.82, 9.01, 30.22], [3.96, 0.93, 30.02], [1.19, 2.08, 29.93], [3.53, 3.77, 29.82], [2.99, 8.72, 29.65], [4.45, 6.68, 29.48], [2.85, 5.56, 28.94], [0.23, 0.56, 28.73], [1.22, 4.45, 28.31], [2.85, 2.46, 28.0], [2.15, 7.24, 27.68], [4.51, 8.96, 27.81], [2.04, 0.33, 27.82], [4.92, 1.92, 27.24], [5.35, 6.89, 27.38], [3.99, 4.83, 27.33], [0.28, 3.8, 26.69], [2.98, 8.89, 26.48], [2.11, 3.16, 26.0], [0.55, 5.46, 25.6], [3.95, 7.36, 25.65], [2.74, 5.51, 25.59]], "largest_force_eV_per_A": 0.05}, "notes_on_the_results": {"warnings": ["SrCu₂O₂'s bare levels, and so the dipole, are those of its partly filled plane, and may be far from a real surface's. So may the line-up, where the crystals hardly bond.", "GdScO₃'s bare levels, and so the dipole, are those of its partly filled plane, and may be far from a real surface's. So may the line-up, where the crystals hardly bond."]}, "run_times": ["structure search with the learned potential PET-MAD and D3 (150 atoms): 546 s on 16 vCPUs (AMD EPYC).", "r²SCAN+rVV10 potentials and edges of a bulk crystal in our DFT code (10 atoms): 8 s on 16 vCPUs (Intel Xeon).", "HSE06 band edges of a bulk crystal in our DFT code (10 atoms): 11 s on 16 vCPUs (AMD EPYC).", "r²SCAN+rVV10 potentials and edges of a bulk crystal in our DFT code (20 atoms): 10 s on 16 vCPUs (AMD EPYC).", "HSE06 band edges of a bulk crystal in our DFT code (20 atoms): 62 s on 60 vCPUs (AMD EPYC).", "r²SCAN+rVV10 relaxation of a slab in our DFT code, 4 runs (80 to 150 atoms): 272 to 3,908 s each on 16 vCPUs (AMD EPYC, Intel Xeon).", "r²SCAN+rVV10 single point of a slab in our DFT code, 4 runs (80 to 150 atoms): 78 to 1,939 s each on 16 vCPUs (AMD EPYC, Intel Xeon).", "r²SCAN+rVV10 relaxation of a slab in our DFT code (70 atoms): 85 s on 16 vCPUs (AMD EPYC).", "r²SCAN+rVV10 single point of a slab in our DFT code (70 atoms): 37 s on 16 vCPUs (Intel Xeon)."]}